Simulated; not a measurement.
{"formula": "Fr3Ag2Br7", "space_group": "I4/mmm", "property": "Bader charges", "method": {"name": "r²SCAN+rVV10, with Bader's analysis of the density", "program": "our DFT code", "known_error": "In our tests on over 100 crystals, our DFT code's and VASP's mean charges of an element differed by 0.01 e in the median, and by about 0.3 e at most, in perchlorates, where our DFT code's match a calculation with all the electrons."}, "notes": ["Sites are numbered by element in the order of the structure's list, and are given only where an element's atoms differ by 0.05 e or more.", "A Bader charge is not an oxidation state: in a salt it's usually smaller, and in an alloy it also counts how the atoms share the space.", "Our own script averages the atoms' charges, and gives any maximum of the density on a bond between two like atoms of a non-metal or metalloid to those atoms.", "Electrons between the atoms, as in an electride, count as an atom's unless the density has a maximum there.", "The values leave out spin–orbit coupling.", "The remaining notes are on the crystal's structure and ground state.", "Nearly all the compounds of Fr from which the hull is built are copies of like elements' compounds, so a missing competing phase is likelier than usual."], "caution": "The crystal's structure or ground state is in some doubt; see the notes after the results.", "values": {"mean_charges_e": {"Fr": 0.86, "Ag": 0.65, "Br": -0.55}, "charges_of_unlike_sites_e": {"Br1": -0.45, "Br2": -0.66, "Br3": -0.53}, "mean_basin_volumes_Å3": {"Fr": 41.9, "Ag": 17.2, "Br": 35.5}}, "structure": {"cell": {"a": 5.426, "c": 28.367}, "sites": [["Fr", "2a", 0, 0, 0], ["Fr", "4e", 0, 0, 0.1814], ["Ag", "4e", 0, 0, 0.4055], ["Br", "2b", 0, 0, 0.5], ["Br", "4e", 0, 0, 0.3105], ["Br", "8g", 0, 0.5, 0.0917]], "relaxed_in": "r²SCAN+rVV10", "starting_structure": "a guess, made by putting other elements into another crystal's structure, with its cell estimated from like compounds, by learned potentials and a fit to DFT's volumes"}, "ground_state": {"method": "r²SCAN+rVV10", "program": "our DFT code", "energy_above_hull_meV_per_atom": 9, "magnetic_order": "none"}, "notes_on_the_results": {"notes": ["The basins leave out 2% of the cell, where the density is under 0.001 electrons per bohr³.", "The remaining notes are on the crystal's structure and ground state.", "By the formula's charges, there are holes on its Ag or its anions, which r²SCAN+rVV10 may spread too far. So the real crystal may have moments or a gap, as most other salts with such holes do in our calculations."]}, "run_times": {"this_property": ["Our DFT code, r²SCAN+rVV10 single point with Bader charges (12 atoms, 243 k-points): 20 s on 16 vCPUs (Intel Xeon)."]}}